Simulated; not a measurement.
{"formula": "Ti10Sb7", "space_group": "P-31m", "property": "orbital make-up of the electronic states", "method": {"name": "r²SCAN, with Löwdin's projections of the states", "program": "our DFT code", "known_error": "In our tests on 61 crystals, our DFT code and VASP agreed within 0.05 eV on a centre and 1 point on a share nine times in ten, but another choice of orbitals often changes a share by 10 to 60% of itself, and typically moves a centre by 0.1 eV, or by 0.3 for an early metal's d and 0.7 for a metal's p."}, "notes": ["Our DFT code projects the states on free atoms' orbitals, made orthogonal by Löwdin's method, and our own script averages over energy, so counts and shares are approximate.", "A shell's centre is the mean energy of the middle 80% of its filled states, over all its element's atoms, and its marks are the means around their 10% and 90% points. Its count includes its share of the bonds, so a formally empty shell has one too.", "Energies are from the Fermi level, and states are counted down to −17 eV. A shell may have gaps between its marks, so its centre is a mean and needn't be a level. Weight in a distant band can pull a mark far out, and the centre too.", "Densities of states are of both spins, and are converged to about 5%, except beside narrow peaks and in dips. Those at the Fermi level are averaged over about 0.1 eV, so beside a steep edge they take in its tail.", "The rest of the states lies in shells that aren't named, such as most elements' outer s, or in no orbital, as between the atoms. Most metals' empty p shells aren't projected on, so their neighbours' counts and shares take in part of that weight.", "These states are calculated without spin–orbit coupling, which would split Sb 5p."], "structure": {"cell": {"a": 8.179, "c": 5.547}, "sites": [["Ti", "2c", "1/3", "2/3", 0], ["Ti", "2d", "1/3", "2/3", 0.5], ["Ti", "6k", 0.2684, 0, 0.273], ["Sb", "1a", 0, 0, 0], ["Sb", "6k", 0.3874, 0, 0.752]], "relaxed_in": "r²SCAN", "starting_structure": "a guess, made by putting other elements into another crystal's structure, and relaxing or resizing it with learned potentials"}, "values": {"filled_shells": {"Ti 3d": {"electrons_per_atom": 3.1, "centre_eV": -1.77, "lower_mark_eV": -5.1, "upper_mark_eV": -0.3}, "Sb 5s": {"electrons_per_atom": 1.5, "centre_eV": -10.6, "lower_mark_eV": -11.9, "upper_mark_eV": -7.5}, "Sb 5p": {"electrons_per_atom": 3.7, "centre_eV": -4.06, "lower_mark_eV": -6.2, "upper_mark_eV": -2.1}}, "states_at_the_fermi_level_per_eV_per_atom": 0.7, "mean_states_per_eV_per_atom_in_ranges_from_the_fermi_level": {"−1.5 to 0 eV": 0.75, "−0.3 to 0 eV": 0.65, "0 to 0.3 eV": 0.73, "0 to 1.5 eV": 1.16}, "shares_at_the_fermi_level_percent": {"Ti 3d": 88, "Sb 5p": 5, "the rest": 7}, "states_at_the_fermi_level_per_eV_per_atom_of_its_element": {"Ti 3d": 1.05, "Sb 5s": 0.008, "Sb 5p": 0.081}}, "ground_state": {"method": "r²SCAN", "program": "our DFT code", "energy_above_hull_meV_per_atom": 0, "magnetic_order": "none"}, "notes_on_the_results": {"notes": ["Within 1.5 eV of the Fermi level the density of states, per eV and atom and averaged over about 0.1 eV, is highest (1.85) at +1.05 eV. Within 1.5 eV of the Fermi level it is lowest (0.52) at the lower end of that range."]}, "run_times": {"this_property": ["Our DFT code, r²SCAN single point with density of states (17 atoms, 175 k-points, 1,200-point k-mesh for the density of states): 45 s on 16 vCPUs (AMD EPYC)."]}}